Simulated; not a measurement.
{"series": "Ru as a solute at steps", "what_changes": "the surface and its step", "about": "These values are gathered from the members' own records, and the series may have further members that aren't given here. A pair of members is compared in the methods that have both. The methods disagree on it if two put it in opposite orders, each by more than any stated margin, and it's otherwise too close to tell if one is within that margin. Signs are counted likewise. A percentage is null where the mean size is within the margin. Agreement between methods doesn't show that they're right.", "quantities": [{"quantity": "the binding to the step, in eV", "methods_and_checks": ["Single points in VASP on PBEsol's structures, each stretched to the method's own bulk lattice, at 0 K and with no reconstruction. The method missed our check of whether guests gather at steps: r²SCAN+rVV10 matched 27 of 29 observations on our usual k-mesh, but so does always guessing steps. The cell's size is the largest numerical error that we found. In PBEsol tests of guests on Cu, Mo and Ru, terraces about 1.5 times as wide moved the binding by 0.01 to 0.12 eV, which is 5 to 40% of those over 0.1 eV."], "members": [{"member": "the A step (close-packed, with a square microfacet) on Cu(111)"}, {"member": "the B step (close-packed, with a triangular microfacet) on Cu(111)", "note": "In r²SCAN+rVV10 the guest's moment differs by up to 1.5 μB from that with which its site was relaxed, so the structure may not suit that state. In RPBE the guest's moment differs by up to 1.1 μB from that with which its site was relaxed, so the structure may not suit that state.", "r²SCAN+rVV10": 0.26, "PBEsol": 0.31, "RPBE": 0.28}, {"member": "the B step (close-packed, with a triangular microfacet) on Ir(111)", "note": "In r²SCAN+rVV10 the guest's moment differs by up to 1.7 μB from that with which its site was relaxed, so the structure may not suit that state. r²SCAN+rVV10 has several electronic states of this guest, and may have a lower one that neither start found.", "PBEsol": 0.13}, {"member": "the B step (close-packed, with a triangular microfacet) on Rh(111)", "note": "In RPBE the guest's moment differs by up to 1.1 μB from that with which its site was relaxed, so the structure may not suit that state.", "PBEsol": 0.24, "RPBE": 0.24, "LDA": 0.24}, {"member": "the step along [011] on Cu(100)", "note": "The single points leave forces of up to 0.46 eV/Å in r²SCAN+rVV10, so relaxing further in that method would change the energy more than usual. In r²SCAN+rVV10 the guest's moment differs by up to 1.4 μB from that with which its site was relaxed, so the structure may not suit that state. In RPBE the guest's moment differs by up to 1.1 μB from that with which its site was relaxed, so the structure may not suit that state.", "r²SCAN+rVV10": 0.33, "PBEsol": 0.48, "RPBE": 0.4}, {"member": "the step along [1-11] on Mo(110)", "r²SCAN+rVV10": 0.22, "PBEsol": 0.18, "RPBE": 0.2}, {"member": "the step along [1-11] on W(110)", "r²SCAN+rVV10": 0.41, "PBEsol": 0.36, "RPBE": 0.38}]}, {"quantity": "the energy in the edge, relative to that in the terrace, in eV", "methods_and_checks": ["Single points in VASP on PBEsol's structures, each stretched to the method's own bulk lattice, at 0 K and with no reconstruction. The method missed our check of whether guests gather at steps: r²SCAN+rVV10 matched 27 of 29 observations on our usual k-mesh, but so does always guessing steps. The cell's size is the largest numerical error that we found. In PBEsol tests of guests on Cu, Mo and Ru, terraces about 1.5 times as wide moved the binding by 0.01 to 0.12 eV, which is 5 to 40% of those over 0.1 eV."], "members": [{"member": "the A step (close-packed, with a square microfacet) on Cu(111)", "r²SCAN+rVV10": 0.39, "PBEsol": 0.53, "RPBE": 0.46}, {"member": "the B step (close-packed, with a triangular microfacet) on Cu(111)", "note": "In r²SCAN+rVV10 the guest's moment differs by up to 1.5 μB from that with which its site was relaxed, so the structure may not suit that state. In RPBE the guest's moment differs by up to 1.1 μB from that with which its site was relaxed, so the structure may not suit that state.", "r²SCAN+rVV10": 0.41, "PBEsol": 0.52, "RPBE": 0.45}, {"member": "the B step (close-packed, with a triangular microfacet) on Ir(111)", "note": "In r²SCAN+rVV10 the guest's moment differs by up to 1.7 μB from that with which its site was relaxed, so the structure may not suit that state. r²SCAN+rVV10 has several electronic states of this guest, and may have a lower one that neither start found.", "r²SCAN+rVV10": -0.08, "PBEsol": -0.05, "RPBE": -0.04}, {"member": "the B step (close-packed, with a triangular microfacet) on Rh(111)", "note": "In RPBE the guest's moment differs by up to 1.1 μB from that with which its site was relaxed, so the structure may not suit that state."}, {"member": "the step along [011] on Cu(100)", "note": "The single points leave forces of up to 0.46 eV/Å in r²SCAN+rVV10, so relaxing further in that method would change the energy more than usual. In r²SCAN+rVV10 the guest's moment differs by up to 1.4 μB from that with which its site was relaxed, so the structure may not suit that state. In RPBE the guest's moment differs by up to 1.1 μB from that with which its site was relaxed, so the structure may not suit that state."}, {"member": "the step along [1-11] on Mo(110)", "r²SCAN+rVV10": -0.22, "PBEsol": -0.18, "RPBE": -0.2}, {"member": "the step along [1-11] on W(110)", "r²SCAN+rVV10": -0.41, "PBEsol": -0.36, "RPBE": -0.38}]}, {"quantity": "the energy in the foot, relative to that in the terrace, in eV", "methods_and_checks": ["Single points in VASP on PBEsol's structures, each stretched to the method's own bulk lattice, at 0 K and with no reconstruction. The method missed our check of whether guests gather at steps: r²SCAN+rVV10 matched 27 of 29 observations on our usual k-mesh, but so does always guessing steps. The cell's size is the largest numerical error that we found. In PBEsol tests of guests on Cu, Mo and Ru, terraces about 1.5 times as wide moved the binding by 0.01 to 0.12 eV, which is 5 to 40% of those over 0.1 eV."], "members": [{"member": "the A step (close-packed, with a square microfacet) on Cu(111)"}, {"member": "the B step (close-packed, with a triangular microfacet) on Cu(111)", "note": "In r²SCAN+rVV10 the guest's moment differs by up to 1.5 μB from that with which its site was relaxed, so the structure may not suit that state. In RPBE the guest's moment differs by up to 1.1 μB from that with which its site was relaxed, so the structure may not suit that state.", "r²SCAN+rVV10": -0.26, "PBEsol": -0.31, "RPBE": -0.28}, {"member": "the B step (close-packed, with a triangular microfacet) on Ir(111)", "note": "In r²SCAN+rVV10 the guest's moment differs by up to 1.7 μB from that with which its site was relaxed, so the structure may not suit that state. r²SCAN+rVV10 has several electronic states of this guest, and may have a lower one that neither start found.", "PBEsol": -0.13}, {"member": "the B step (close-packed, with a triangular microfacet) on Rh(111)", "note": "In RPBE the guest's moment differs by up to 1.1 μB from that with which its site was relaxed, so the structure may not suit that state.", "PBEsol": -0.24, "RPBE": -0.24, "LDA": -0.24}, {"member": "the step along [011] on Cu(100)", "note": "The single points leave forces of up to 0.46 eV/Å in r²SCAN+rVV10, so relaxing further in that method would change the energy more than usual. In r²SCAN+rVV10 the guest's moment differs by up to 1.4 μB from that with which its site was relaxed, so the structure may not suit that state. In RPBE the guest's moment differs by up to 1.1 μB from that with which its site was relaxed, so the structure may not suit that state.", "r²SCAN+rVV10": -0.33, "PBEsol": -0.48, "RPBE": -0.4}, {"member": "the step along [1-11] on Mo(110)", "r²SCAN+rVV10": 0.26, "PBEsol": 0.27, "RPBE": 0.28}, {"member": "the step along [1-11] on W(110)", "r²SCAN+rVV10": 0.42, "PBEsol": 0.4, "RPBE": 0.42}]}, {"quantity": "the energy added against the step, relative to that in the terrace, in eV", "methods_and_checks": ["Single points in VASP on PBEsol's structures, each stretched to the method's own bulk lattice, at 0 K and with no reconstruction. The method missed our check of whether guests gather at steps: r²SCAN+rVV10 matched 27 of 29 observations on our usual k-mesh, but so does always guessing steps. The cell's size is the largest numerical error that we found. In PBEsol tests of guests on Cu, Mo and Ru, terraces about 1.5 times as wide moved the binding by 0.01 to 0.12 eV, which is 5 to 40% of those over 0.1 eV."], "members": [{"member": "the A step (close-packed, with a square microfacet) on Cu(111)", "r²SCAN+rVV10": 0.92, "PBEsol": 1.26, "RPBE": 1.02}, {"member": "the B step (close-packed, with a triangular microfacet) on Cu(111)", "note": "In r²SCAN+rVV10 the guest's moment differs by up to 1.5 μB from that with which its site was relaxed, so the structure may not suit that state. In RPBE the guest's moment differs by up to 1.1 μB from that with which its site was relaxed, so the structure may not suit that state.", "r²SCAN+rVV10": 0.97, "PBEsol": 1.3, "RPBE": 1.06}, {"member": "the B step (close-packed, with a triangular microfacet) on Ir(111)", "note": "In r²SCAN+rVV10 the guest's moment differs by up to 1.7 μB from that with which its site was relaxed, so the structure may not suit that state. r²SCAN+rVV10 has several electronic states of this guest, and may have a lower one that neither start found.", "r²SCAN+rVV10": 0.54, "PBEsol": 0.8, "RPBE": 0.66}, {"member": "the B step (close-packed, with a triangular microfacet) on Rh(111)", "note": "In RPBE the guest's moment differs by up to 1.1 μB from that with which its site was relaxed, so the structure may not suit that state.", "PBEsol": 0.96, "RPBE": 0.8, "LDA": 0.98}, {"member": "the step along [011] on Cu(100)", "note": "The single points leave forces of up to 0.46 eV/Å in r²SCAN+rVV10, so relaxing further in that method would change the energy more than usual. In r²SCAN+rVV10 the guest's moment differs by up to 1.4 μB from that with which its site was relaxed, so the structure may not suit that state. In RPBE the guest's moment differs by up to 1.1 μB from that with which its site was relaxed, so the structure may not suit that state.", "r²SCAN+rVV10": 0.6, "PBEsol": 0.82, "RPBE": 0.63}, {"member": "the step along [1-11] on Mo(110)", "r²SCAN+rVV10": 0.23, "PBEsol": 0.26, "RPBE": 0.15}, {"member": "the step along [1-11] on W(110)", "r²SCAN+rVV10": 0.04, "PBEsol": 0.07, "RPBE": -0.05}], "agreement": {"margin": 0.05, "all methods": {"on_each_member's_sign": {"agree": 6, "disagree": 0, "too_close_to_tell": 1}, "on_each_pair's_order": {"agree": 19, "disagree": 0, "too_close_to_tell": 2}}, "RPBE against PBEsol": {"on_each_member's_sign": {"agree": 6, "disagree": 0, "too_close_to_tell": 1}, "on_each_pair's_order": {"agree": 19, "disagree": 0, "too_close_to_tell": 2}, "mean_difference": -0.171, "mean_absolute_difference_as_percent_of_the_mean_size": 21.9, "mean_absolute_difference_in_changes_between_members_as_percent_of_their_mean_size": 11.6}, "r²SCAN+rVV10 against PBEsol": {"on_each_member's_sign": {"agree": 5, "disagree": 0, "too_close_to_tell": 1}, "on_each_pair's_order": {"agree": 13, "disagree": 0, "too_close_to_tell": 2}, "mean_difference": -0.202, "mean_absolute_difference_as_percent_of_the_mean_size": 26.8, "mean_absolute_difference_in_changes_between_members_as_percent_of_their_mean_size": 27.2}}}, {"quantity": "the energy added on the terrace, relative to that in the terrace, in eV", "methods_and_checks": ["Single points in VASP on PBEsol's structures, each stretched to the method's own bulk lattice, at 0 K and with no reconstruction. The method missed our check of whether guests gather at steps: r²SCAN+rVV10 matched 27 of 29 observations on our usual k-mesh, but so does always guessing steps. The cell's size is the largest numerical error that we found. In PBEsol tests of guests on Cu, Mo and Ru, terraces about 1.5 times as wide moved the binding by 0.01 to 0.12 eV, which is 5 to 40% of those over 0.1 eV."], "members": [{"member": "the A step (close-packed, with a square microfacet) on Cu(111)", "r²SCAN+rVV10": 1.93, "PBEsol": 2.47, "RPBE": 1.95}, {"member": "the B step (close-packed, with a triangular microfacet) on Cu(111)", "note": "In r²SCAN+rVV10 the guest's moment differs by up to 1.5 μB from that with which its site was relaxed, so the structure may not suit that state. In RPBE the guest's moment differs by up to 1.1 μB from that with which its site was relaxed, so the structure may not suit that state.", "r²SCAN+rVV10": 1.97, "PBEsol": 2.47, "RPBE": 1.96}, {"member": "the B step (close-packed, with a triangular microfacet) on Ir(111)", "note": "In r²SCAN+rVV10 the guest's moment differs by up to 1.7 μB from that with which its site was relaxed, so the structure may not suit that state. r²SCAN+rVV10 has several electronic states of this guest, and may have a lower one that neither start found.", "r²SCAN+rVV10": 1.58, "PBEsol": 1.81, "RPBE": 1.43}, {"member": "the B step (close-packed, with a triangular microfacet) on Rh(111)", "note": "In RPBE the guest's moment differs by up to 1.1 μB from that with which its site was relaxed, so the structure may not suit that state.", "PBEsol": 1.99, "RPBE": 1.61, "LDA": 2.06}, {"member": "the step along [011] on Cu(100)", "note": "The single points leave forces of up to 0.46 eV/Å in r²SCAN+rVV10, so relaxing further in that method would change the energy more than usual. In r²SCAN+rVV10 the guest's moment differs by up to 1.4 μB from that with which its site was relaxed, so the structure may not suit that state. In RPBE the guest's moment differs by up to 1.1 μB from that with which its site was relaxed, so the structure may not suit that state.", "r²SCAN+rVV10": 1.22, "PBEsol": 1.48, "RPBE": 1.15}, {"member": "the step along [1-11] on Mo(110)", "r²SCAN+rVV10": 0.54, "PBEsol": 0.63, "RPBE": 0.37}, {"member": "the step along [1-11] on W(110)", "r²SCAN+rVV10": 0.26, "PBEsol": 0.37, "RPBE": 0.08}], "agreement": {"margin": 0.05, "all methods": {"on_each_member's_sign": {"agree": 7, "disagree": 0}, "on_each_pair's_order": {"agree": 20, "disagree": 0, "too_close_to_tell": 1}}, "RPBE against PBEsol": {"on_each_member's_sign": {"agree": 7, "disagree": 0}, "on_each_pair's_order": {"agree": 20, "disagree": 0, "too_close_to_tell": 1}, "mean_difference": -0.381, "mean_absolute_difference_as_percent_of_the_mean_size": 23.8, "mean_absolute_difference_in_changes_between_members_as_percent_of_their_mean_size": 12.1}, "r²SCAN+rVV10 against PBEsol": {"on_each_member's_sign": {"agree": 6, "disagree": 0}, "on_each_pair's_order": {"agree": 14, "disagree": 0, "too_close_to_tell": 1}, "mean_difference": -0.288, "mean_absolute_difference_as_percent_of_the_mean_size": 18.7, "mean_absolute_difference_in_changes_between_members_as_percent_of_their_mean_size": 21.1}}}]}